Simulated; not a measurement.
{"material": "P6₃mc MgTe(10-10) on Cmce LaOS(110)", "family": "junctions of semiconductors and insulators", "design": {"substrate": "LaOS", "film": "MgTe", "fit": 1}, "method": "One abrupt interface between two stoichiometric slabs in vacuum, at 0 K, with the film strained to the substrate. Indices are on the axes of each space group's standard setting. Each crystal was relaxed beforehand in r²SCAN+rVV10 in VASP. The learned potential PET-MAD ranked its faces and endings, and with D3 chose the arrangement, and but for magnetic metals and some other magnets set the film's thinning and inner displacements and each slab's far face, which DFT holds as they are. r²SCAN+rVV10 in our DFT code (PAW, 480 eV, dipole correction) relaxed up to 6 Å on each side of the interface, and the same atoms of each slab alone, for up to three pairs of endings. The values are those of the pair with the highest work of separation less the cost of its two cuts, which is the potential's less what the bare slabs gain in DFT. Band edges are those of the unstrained bulk crystals in HSE06, plus any spin–orbit shift from r²SCAN in VASP, lined up by the atoms' potentials in each slab's middle, and followed to the interface along any field there.", "check_against_measurements": {"summary": "The valence offsets were compared with published measurements on 103 pairs, whatever face was measured, and the conduction offsets on 40, many of them derived from measured gaps. They were 0.91 and 0.93 eV off (root mean square). Half of the valence offsets were within 0.38 eV, but 19 missed by over 1 eV, and the worst by 3.9 eV. Sorted afterwards, those with a face that is said to be made neutral by a partly filled plane, or with a warning of a field, did no better than predicting no change, and those with a gap of over 6 eV were about 1.2 eV off. The work and the dipole are unchecked. About a fifth of the library was added after this comparison: most of its magnets, ordered alloys and semimetals, every crystal of over 24 atoms, and those with Pr, Nd or a noble gas.", "properties": {"valence offset": {"bar": "missed, with a mean error in a change of 0.92 eV, against a bar of 0.35 and 1.76 for predicting no change", "least_change_taken_as_resolved": "0.95 eV"}, "conduction offset": {"bar": "missed, with a mean error in a change of 0.70 eV, against a bar of 0.35 and 1.42 for predicting no change", "least_change_taken_as_resolved": "0.95 eV"}}}, "known_limit": "Our DFT code often warns that a k-mesh, which is shifted off Γ, lacks the crystal's symmetry. For 107 bulk crystals with that warning, the HSE06 gaps were within 0.1 eV of VASP's. Its effect on the slabs is untested.", "warnings": ["Nothing tests how far the two crystals would react in time, or whether this interface could be grown. Other faces, endings or oxygen contents can give very different values."], "caution": "Some of these results are doubtful; see the notes after them.", "substrate": {"formula": "LaOS", "space_group": "Cmce", "lattice_lengths_A": [13.189, 5.927, 5.923], "face": "(110)", "cells_in_the_ending": 1, "outer_planes_before_relaxing": "LaS, O₂ at 0.9 Å, LaS at 1.6 Å, LaS at 2.8 Å", "on_the_relaxed_bare_face": "each element's outermost atom lies at a depth of 0.0 Å for S, 0.3 Å for La and 1.0 Å for O", "hse06_gap_eV": 2.51, "r2scan_rvv10_gap_without_spin_orbit_coupling_eV": 1.82, "spin_orbit_coupling_included": true, "bare_ionisation_energy_eV": 3.76, "bare_electron_affinity_eV": 1.25}, "film": {"formula": "MgTe", "space_group": "P6_3mc", "lattice_lengths_A": [4.554, 4.554, 7.436], "face": "(10-10)", "cells_in_the_ending": 1, "outer_planes_before_relaxing": "MgTe, MgTe at 1.3 Å", "on_the_relaxed_bare_face": "each element's outermost atom lies at a depth of 0.0 Å for Te and 0.9 Å for Mg", "note": "The lattice lengths are the unstrained crystal's, and the bare levels the strained film's.", "hse06_gap_eV": 3.11, "r2scan_rvv10_gap_without_spin_orbit_coupling_eV": 3.15, "spin_orbit_coupling_included": true, "bare_ionisation_energy_eV": 6.2, "bare_electron_affinity_eV": 3.08}, "fit": "4 cells of MgTe(10-10) on 3 of LaOS(110), with [0001] along [1-10], in 128.5 Å² and 206 atoms; the film is strained by −2.5% and −2.8% in the plane and +2.6% along its normal", "values": {"valence_offset_eV": -0.3, "conduction_offset_eV": 0.3, "work_of_separation_J_per_m2": 0.71, "shortest_distance_across_A": 2.48, "interface_dipole_eV": 2.13, "alignment": "straddling (type I), with the lower conduction edge in LaOS and the higher valence edge in LaOS"}, "standard_errors": {}, "definitions": {"valence_offset_eV": "The film's valence edge less the substrate's.", "conduction_offset_eV": "The film's conduction edge less the substrate's.", "work_of_separation_J_per_m2": "The energy to part the interface into two relaxed slabs, with the film still strained.", "shortest_distance_across_A": "The shortest distance between an atom of the substrate and one of the film.", "interface_dipole_eV": "How far joining raises the film's levels against the substrate's, from where a common vacuum level puts them."}, "search": ["the learned potential PET-MAD, with D3's dispersion, relaxed 32 placings, and has a work of separation of 0.74 J/m² for this one", "LaOS ends, before relaxing and in one cell of its face, in LaS, O₂ at 0.9 Å, LaS at 1.6 Å, LaS at 2.8 Å", "MgTe ends, before relaxing and in one cell of its face, in MgTe, MgTe at 1.3 Å"], "other_endings": [], "bonding": "shortest distance across 2.48 Å (Mg–S, the film's atom first); contacts within 1.17 times their covalent radii and 0.7 Å of both atoms' shortest: Mg–S 3.1 per nm² at 2.48–2.56 Å, Te–La 3.1 per nm² at 3.22–3.49 Å, Mg–La 0.8 per nm² at 3.95 Å", "structure": {"cell_A": [[0.0, 7.23, 0.0], [-17.768, 0.0, 0.0], [0.0, 0.0, 51.84]], "symbols": "La S O O S La La S O O S La La S O O S La La S O O S La La S O O S La La S O O S La La S O O S La La S O O S La La S O O S La La S O O S La La S O O S La La S O O S La La S O O S La La S O O S La La S O O S La La S O O S La La S O O S La La S O O S La La S O O S La La S O O S La La S O O S La Mg Te Mg Te Mg Te Mg Te Mg Te Mg Te Mg Te Mg Te Mg Te Mg Te Mg Te Mg Te Mg Te Mg Te Mg Te Mg Te Mg Te Mg Te Mg Te Mg Te Mg Te Mg Te Mg Te Mg Te Mg Te Mg Te Mg Te Mg Te Mg Te Mg Te Mg Te Mg Te Mg Te Mg Te Mg Te Mg Te Mg Te Mg Te Mg Te Mg Te", "substrate_atoms": 126, "positions_from_the_learned_potential_A": [[-11.84, 5.3, 7.14], [-8.02, 0.26, 6.81], [-7.3, 3.82, 7.8], [-10.49, 3.75, 7.87], [-9.52, 7.08, 8.23], [-11.88, 2.02, 8.57], [-8.89, 4.14, 9.48], [-6.63, 6.43, 9.73], [-7.41, 2.46, 10.36], [-10.38, 2.42, 10.43], [-11.07, 5.77, 11.07], [-8.89, 0.78, 11.26], [-11.85, 2.92, 12.21], [-8.14, 5.16, 12.41], [-7.4, 1.26, 13.05], [-10.36, 1.23, 13.11], [-9.62, 4.56, 13.76], [-11.85, 6.79, 13.95], [-8.88, 1.71, 14.92], [-6.66, 3.95, 15.11], [-7.4, 0.04, 15.76], [-10.36, 0.02, 15.82], [-11.1, 3.34, 16.46], [-8.88, 5.58, 16.66], [-11.85, 0.49, 17.62], [-8.14, 2.73, 17.81], [-7.4, 6.06, 18.46], [-10.36, 6.03, 18.52], [-9.62, 2.13, 19.16], [-11.85, 4.37, 19.36], [-8.88, 6.52, 20.32], [-6.59, 1.47, 20.6], [-7.39, 4.88, 21.13], [-10.34, 4.85, 21.17], [-11.09, 0.92, 21.88], [-8.91, 3.15, 22.1], [-11.8, 5.33, 22.95], [-8.27, 0.14, 23.56], [-7.32, 3.57, 23.71], [-10.45, 3.59, 23.73], [-9.92, 7.03, 24.83], [-11.85, 2.19, 24.66], [-5.91, 5.3, 7.14], [-2.09, 0.26, 6.81], [-1.38, 3.82, 7.8], [-4.57, 3.75, 7.87], [-3.6, 7.08, 8.23], [-5.96, 2.02, 8.57], [-2.97, 4.14, 9.48], [-0.71, 6.43, 9.73], [-1.49, 2.46, 10.36], [-4.45, 2.42, 10.43], [-5.14, 5.77, 11.07], [-2.97, 0.78, 11.26], [-5.92, 2.92, 12.21], [-2.22, 5.16, 12.41], [-1.48, 1.26, 13.05], [-4.44, 1.23, 13.11], [-3.7, 4.56, 13.76], [-5.92, 6.79, 13.95], [-2.96, 1.71, 14.92], [-0.74, 3.95, 15.11], [-1.48, 0.04, 15.76], [-4.44, 0.02, 15.82], [-5.18, 3.34, 16.46], [-2.96, 5.58, 16.66], [-5.92, 0.49, 17.62], [-2.22, 2.73, 17.81], [-1.48, 6.06, 18.46], [-4.44, 6.03, 18.52], [-3.7, 2.13, 19.16], [-5.92, 4.37, 19.36], [-2.98, 6.51, 20.28], [-0.79, 1.45, 20.63], [-1.48, 4.93, 21.19], [-4.42, 4.84, 21.18], [-5.13, 0.82, 21.98], [-2.95, 3.19, 22.12], [-5.92, 5.25, 22.98], [-1.86, 6.94, 24.94], [-1.23, 3.37, 23.61], [-4.56, 3.52, 23.72], [-4.0, 6.93, 24.97], [-5.99, 2.09, 24.58], [-17.76, 5.3, 7.14], [-13.94, 0.26, 6.81], [-13.22, 3.82, 7.8], [-16.41, 3.75, 7.87], [-15.44, 7.08, 8.23], [-0.04, 2.02, 8.57], [-14.81, 4.14, 9.48], [-12.56, 6.43, 9.73], [-13.33, 2.46, 10.36], [-16.3, 2.42, 10.43], [-16.99, 5.77, 11.07], [-14.82, 0.78, 11.26], [0.0, 2.92, 12.21], [-14.07, 5.16, 12.41], [-13.33, 1.26, 13.05], [-16.29, 1.23, 13.11], [-15.55, 4.56, 13.76], [0.0, 6.79, 13.95], [-14.81, 1.71, 14.92], [-12.59, 3.95, 15.11], [-13.33, 0.04, 15.76], [-16.29, 0.02, 15.82], [-17.03, 3.34, 16.46], [-14.81, 5.58, 16.66], [0.0, 0.49, 17.62], [-14.07, 2.73, 17.81], [-13.33, 6.06, 18.46], [-16.29, 6.03, 18.52], [-15.55, 2.13, 19.16], [0.0, 4.37, 19.36], [-14.81, 6.52, 20.32], [-12.59, 1.51, 20.52], [-13.31, 4.9, 21.11], [-16.28, 4.82, 21.19], [-17.0, 0.85, 21.93], [-14.75, 3.17, 22.08], [-17.7, 5.22, 23.02], [-14.06, 0.25, 23.44], [-13.17, 3.62, 23.65], [-16.26, 3.6, 23.79], [-15.49, 6.94, 24.9], [-17.55, 2.08, 24.65], [-3.08, 2.07, 44.1], [-3.08, 6.83, 45.03], [-0.86, 6.24, 43.51], [-0.86, 3.42, 43.28], [-0.86, 2.55, 40.63], [-0.86, 7.03, 40.77], [-16.41, 6.22, 39.32], [-16.41, 3.46, 39.3], [-3.08, 2.61, 36.65], [-3.08, 7.08, 36.67], [-0.86, 6.22, 35.27], [-0.86, 3.46, 35.25], [-0.86, 2.61, 32.6], [-0.86, 7.08, 32.62], [-16.42, 6.24, 31.19], [-16.4, 3.48, 31.25], [-3.05, 2.65, 28.64], [-3.04, 7.15, 28.84], [-1.06, 6.22, 27.22], [-0.81, 3.51, 27.36], [-7.52, 2.07, 44.1], [-7.53, 6.83, 45.03], [-5.3, 6.24, 43.51], [-5.3, 3.42, 43.28], [-5.31, 2.55, 40.63], [-5.3, 7.03, 40.77], [-3.08, 6.22, 39.32], [-3.08, 3.46, 39.3], [-7.52, 2.61, 36.65], [-7.53, 7.08, 36.67], [-5.3, 6.22, 35.27], [-5.3, 3.46, 35.25], [-5.3, 2.61, 32.6], [-5.31, 7.08, 32.62], [-3.08, 6.16, 31.36], [-3.08, 3.45, 31.28], [-7.61, 2.62, 28.63], [-7.39, 7.08, 28.41], [-4.97, 6.2, 27.2], [-5.31, 3.51, 27.39], [-11.97, 2.07, 44.1], [-11.97, 6.83, 45.03], [-9.75, 6.24, 43.51], [-9.74, 3.42, 43.28], [-9.75, 2.55, 40.63], [-9.75, 7.03, 40.77], [-7.53, 6.22, 39.32], [-7.52, 3.46, 39.3], [-11.97, 2.61, 36.65], [-11.97, 7.08, 36.67], [-9.75, 6.22, 35.27], [-9.75, 3.46, 35.25], [-9.75, 2.61, 32.6], [-9.75, 7.08, 32.62], [-7.51, 6.27, 31.12], [-7.53, 3.5, 31.25], [-12.0, 2.65, 28.57], [-12.03, 7.05, 28.33], [-9.64, 6.09, 27.11], [-9.76, 3.35, 27.11], [-16.41, 2.07, 44.1], [-16.41, 6.83, 45.03], [-14.19, 6.24, 43.51], [-14.19, 3.42, 43.28], [-14.19, 2.55, 40.63], [-14.19, 7.03, 40.77], [-11.97, 6.22, 39.32], [-11.97, 3.46, 39.3], [-16.41, 2.61, 36.65], [-16.41, 7.08, 36.67], [-14.19, 6.22, 35.27], [-14.19, 3.46, 35.25], [-14.19, 2.61, 32.6], [-14.19, 7.08, 32.62], [-11.98, 6.28, 31.08], [-11.97, 3.5, 31.22], [-16.29, 2.62, 28.62], [-16.49, 7.08, 28.54], [-14.4, 6.1, 27.0], [-14.19, 3.34, 27.0]], "relaxed_positions_A": [[-11.84, 5.3, 7.14], [-8.02, 0.26, 6.81], [-7.3, 3.82, 7.8], [-10.49, 3.75, 7.87], [-9.52, 7.08, 8.23], [-11.88, 2.02, 8.57], [-8.89, 4.14, 9.48], [-6.63, 6.43, 9.73], [-7.41, 2.46, 10.36], [-10.38, 2.42, 10.43], [-11.07, 5.77, 11.07], [-8.89, 0.78, 11.26], [-11.85, 2.92, 12.21], [-8.14, 5.16, 12.41], [-7.4, 1.26, 13.05], [-10.36, 1.23, 13.11], [-9.62, 4.56, 13.76], [-11.85, 6.79, 13.95], [-8.88, 1.71, 14.92], [-6.66, 3.95, 15.11], [-7.4, 0.04, 15.76], [-10.36, 0.02, 15.82], [-11.1, 3.34, 16.46], [-8.88, 5.58, 16.66], [-11.85, 0.49, 17.62], [-8.14, 2.73, 17.81], [-7.4, 6.06, 18.46], [-10.36, 6.03, 18.52], [-9.62, 2.13, 19.16], [-11.85, 4.37, 19.36], [-8.89, 6.51, 20.33], [-6.57, 1.46, 20.62], [-7.39, 4.87, 21.14], [-10.35, 4.85, 21.17], [-11.09, 0.9, 21.92], [-8.91, 3.15, 22.12], [-11.81, 5.31, 22.97], [-8.24, 0.14, 23.58], [-7.31, 3.57, 23.73], [-10.46, 3.58, 23.74], [-9.89, 7.02, 24.85], [-11.85, 2.18, 24.7], [-5.91, 5.3, 7.14], [-2.09, 0.26, 6.81], [-1.38, 3.82, 7.8], [-4.57, 3.75, 7.87], [-3.6, 7.08, 8.23], [-5.96, 2.02, 8.57], [-2.97, 4.14, 9.48], [-0.71, 6.43, 9.73], [-1.49, 2.46, 10.36], [-4.45, 2.42, 10.43], [-5.14, 5.77, 11.07], [-2.97, 0.78, 11.26], [-5.92, 2.92, 12.21], [-2.22, 5.16, 12.41], [-1.48, 1.26, 13.05], [-4.44, 1.23, 13.11], [-3.7, 4.56, 13.76], [-5.92, 6.79, 13.95], [-2.96, 1.71, 14.92], [-0.74, 3.95, 15.11], [-1.48, 0.04, 15.76], [-4.44, 0.02, 15.82], [-5.18, 3.34, 16.46], [-2.96, 5.58, 16.66], [-5.92, 0.49, 17.62], [-2.22, 2.73, 17.81], [-1.48, 6.06, 18.46], [-4.44, 6.03, 18.52], [-3.7, 2.13, 19.16], [-5.92, 4.37, 19.36], [-2.98, 6.5, 20.28], [-0.78, 1.44, 20.66], [-1.49, 4.93, 21.2], [-4.43, 4.85, 21.19], [-5.12, 0.82, 22.01], [-2.95, 3.18, 22.13], [-5.92, 5.24, 22.99], [-1.88, 6.95, 24.99], [-1.23, 3.35, 23.61], [-4.56, 3.51, 23.74], [-4.0, 6.93, 25.03], [-5.99, 2.1, 24.62], [-17.76, 5.3, 7.14], [-13.94, 0.26, 6.81], [-13.22, 3.82, 7.8], [-16.41, 3.75, 7.87], [-15.44, 7.08, 8.23], [-0.04, 2.02, 8.57], [-14.81, 4.14, 9.48], [-12.56, 6.43, 9.73], [-13.33, 2.46, 10.36], [-16.3, 2.42, 10.43], [-16.99, 5.77, 11.07], [-14.82, 0.78, 11.26], [0.0, 2.92, 12.21], [-14.07, 5.16, 12.41], [-13.33, 1.26, 13.05], [-16.29, 1.23, 13.11], [-15.55, 4.56, 13.76], [0.0, 6.79, 13.95], [-14.81, 1.71, 14.92], [-12.59, 3.95, 15.11], [-13.33, 0.04, 15.76], [-16.29, 0.02, 15.82], [-17.03, 3.34, 16.46], [-14.81, 5.58, 16.66], [0.0, 0.49, 17.62], [-14.07, 2.73, 17.81], [-13.33, 6.06, 18.46], [-16.29, 6.03, 18.52], [-15.55, 2.13, 19.16], [0.0, 4.37, 19.36], [-14.8, 6.51, 20.33], [-12.57, 1.49, 20.55], [-13.32, 4.89, 21.12], [-16.29, 4.82, 21.19], [-17.0, 0.85, 21.94], [-14.75, 3.16, 22.1], [-17.7, 5.21, 23.03], [-14.08, 0.22, 23.47], [-13.17, 3.6, 23.66], [-16.27, 3.6, 23.8], [-15.51, 6.93, 24.94], [-17.53, 2.08, 24.69], [-3.09, 2.1, 44.16], [-3.09, 6.86, 45.09], [-0.87, 6.27, 43.56], [-0.87, 3.45, 43.34], [-0.87, 2.58, 40.69], [-0.87, 7.06, 40.83], [-16.42, 6.25, 39.37], [-16.41, 3.49, 39.36], [-3.09, 2.64, 36.71], [-3.09, 7.11, 36.72], [-0.87, 6.25, 35.32], [-0.87, 3.49, 35.31], [-0.87, 2.64, 32.66], [-0.87, 7.11, 32.68], [-16.43, 6.28, 31.23], [-16.4, 3.51, 31.29], [-3.06, 2.69, 28.68], [-3.04, 7.19, 28.9], [-1.07, 6.24, 27.29], [-0.82, 3.54, 27.38], [-7.53, 2.1, 44.16], [-7.53, 6.86, 45.09], [-5.31, 6.27, 43.56], [-5.31, 3.45, 43.34], [-5.31, 2.58, 40.69], [-5.31, 7.06, 40.83], [-3.09, 6.25, 39.37], [-3.09, 3.49, 39.36], [-7.53, 2.64, 36.71], [-7.53, 7.11, 36.72], [-5.31, 6.25, 35.32], [-5.31, 3.49, 35.31], [-5.31, 2.64, 32.66], [-5.31, 7.11, 32.68], [-3.09, 6.18, 31.42], [-3.09, 3.47, 31.32], [-7.63, 2.65, 28.69], [-7.39, 7.1, 28.43], [-4.96, 6.22, 27.29], [-5.33, 3.53, 27.43], [-11.97, 2.1, 44.16], [-11.97, 6.86, 45.09], [-9.75, 6.27, 43.56], [-9.75, 3.45, 43.34], [-9.75, 2.58, 40.69], [-9.75, 7.06, 40.83], [-7.53, 6.25, 39.37], [-7.53, 3.49, 39.36], [-11.97, 2.64, 36.71], [-11.97, 7.11, 36.72], [-9.75, 6.25, 35.32], [-9.75, 3.49, 35.31], [-9.75, 2.64, 32.66], [-9.75, 7.11, 32.68], [-7.51, 6.3, 31.18], [-7.54, 3.53, 31.3], [-12.01, 2.67, 28.62], [-12.04, 7.07, 28.33], [-9.64, 6.1, 27.14], [-9.76, 3.36, 27.14], [-16.41, 2.1, 44.16], [-16.42, 6.86, 45.09], [-14.19, 6.27, 43.56], [-14.19, 3.45, 43.34], [-14.2, 2.58, 40.69], [-14.19, 7.06, 40.83], [-11.97, 6.25, 39.37], [-11.97, 3.49, 39.36], [-16.41, 2.64, 36.71], [-16.42, 7.11, 36.72], [-14.19, 6.25, 35.32], [-14.19, 3.49, 35.31], [-14.19, 2.64, 32.66], [-14.2, 7.11, 32.68], [-11.98, 6.31, 31.13], [-11.98, 3.52, 31.25], [-16.29, 2.67, 28.67], [-16.5, 7.12, 28.56], [-14.41, 6.09, 27.05], [-14.19, 3.34, 27.02]], "largest_force_eV_per_A": 0.022}, "notes_on_the_results": {"warnings": ["The joined cell has rearranged, moving an atom of S in LaOS by 1.9 Å, and another search could end elsewhere."]}, "run_times": ["structure search with the learned potential PET-MAD and D3 (206 atoms): 332 s on 16 vCPUs (AMD EPYC).", "r²SCAN+rVV10 potentials and edges of a bulk crystal in our DFT code, 2 runs (4 to 12 atoms): 8 to 13 s each on 16 vCPUs (AMD EPYC).", "HSE06 band edges of a bulk crystal in our DFT code, 2 runs (4 to 12 atoms): 11 to 12 s each on 16 vCPUs (AMD EPYC).", "r²SCAN+rVV10 relaxation of a slab in our DFT code, 3 runs (80 to 206 atoms): 89 to 1,033 s each on 16 vCPUs (Intel Xeon).", "r²SCAN+rVV10 single point of a slab in our DFT code, 3 runs (80 to 206 atoms): 118 to 730 s each on 16 vCPUs (Intel Xeon)."]}